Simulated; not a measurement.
{"formula": "Mn4GeSe8", "space_group": "F-43m", "property": "plasma frequency and Fermi velocity", "method": {"name": "r²SCAN", "program": "The DFT code and BoltzTraP2 26.3.1", "known_error": "In our tests on 28 metals, its plasma frequencies missed the measured ones by 13% in the median and were mostly too high, most of all in the magnets Fe and FeSn, at 1.7 and 2.6 times the measured."}, "notes": ["BoltzTraP2 interpolated the bands from 73 irreducible k-points. The sums over the Fermi surface are at 300 K, without spin–orbit coupling. The plasma frequency is Drude's, unscreened. All electrons are taken to have one mean free path λ, which isn't calculated. Correlations that make electrons heavier are left out.", "These are the figures of the magnetic order that is given, and can change much with that order.", "The remaining notes are on the crystal's structure and ground state.", "Without a U, r²SCAN can turn an insulating sulfide or selenide with moments into a metal, as r²SCAN did GaV₄S₈ in our tests, though most such metals had no gap in HSE06 either.", "r²SCAN can give a metal moments that are too large, or that the real one lacks, and can choose the wrong order."], "values": {"plasma_frequency_eV": 2.51, "rms_fermi_velocity_1e5_m_per_s": 3.94, "resistivity_times_mean_free_path_1e-16_ohm_m2": 33.2, "spin_polarisation_of_current_percent": 29}, "structure": {"cell": {"a": 10.528}, "sites": [["Mn", "16e", 0.3841, 0.3841, 0.3841], ["Ge", "4a", 0, 0, 0], ["Se", "16e", 0.1359, 0.1359, 0.1359], ["Se", "16e", 0.6221, 0.6221, 0.6221]], "relaxed_in": "r²SCAN", "starting_structure": "a guess, made by putting other elements into another crystal's structure, and relaxing or resizing it with learned potentials"}, "ground_state": {"method": "r²SCAN", "program": "dft", "energy_above_hull_meV_per_atom": 50, "magnetic_order": "ferromagnetic"}, "notes_on_the_results": {"notes": ["The mean plasma frequency is 2.01 eV for the majority spin and 1.50 eV for the minority spin, which add in squares. In these sums the two spins have 0.29 and 0.06 states per eV and atom, with root-mean-square velocities of 3.47 and 5.67 × 10⁵ m/s. With one relaxation time, the current's spin polarisation is 29%, in favour of the majority spin."]}, "run_times": {"this_property": ["r²SCAN single point with band energies, 5 runs (13 atoms, 7×7×7 k-mesh, spin-polarised): from 18 s (bands at 20 k-points) to 93 s (bands at 320 k-points) on 16 vCPUs, summing to 4.3 min.", "BoltzTraP2, band interpolation and Boltzmann transport, 3 runs (13 atoms, 8 bands): from 3 s (20 irreducible k-points) to 4 s (73 irreducible k-points) on 4 vCPUs (AMD EPYC), summing to 10 s.", "Together these used 70 vCPU-minutes."]}}